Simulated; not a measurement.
{"property": "nucleation of a metal on a surface: a small cluster, flat against heaped", "metal": "Cu", "atoms": 5, "substrate": "Mo(110), with half a layer of O in threefold hollows (2×1)", "series": ["Cu clusters on Mo(110), with half a layer of O in threefold hollows (2×1), by the number of atoms", "Clusters of 5 atoms on Mo(110), with half a layer of O in threefold hollows (2×1), by the metal", "Clusters of 5 Cu atoms, by the substrate"], "slab": "The slab was cut from the bulk crystal, with 4 atomic layers. The lowest 2 are held at the bulk's places. Its cell has 72 atoms. The pattern of O is borrowed from W(110).", "method": "Plane-wave PAW DFT, with a dipole correction, a 3×3 k-mesh and 0.15 eV of Gaussian smearing, from which the energies are extrapolated to none. r²SCAN+rVV10 (cutoff 570 eV) chose the structures. RPBE (510 eV) and PBEsol (510 eV) relaxed those again wherever they give a value, with no wider search. All are on r²SCAN+rVV10's lattice. In the DFT code each final energy had a search for lower electronic states with collinear spins, which doesn't try every magnetic order. There is no spin–orbit, zero-point or thermal term, and no vibrations were calculated. The free atom is in each method's lowest state, which needn't be the real atom's.", "search": "The learned potentials PET-MAD-S v1.6.0 and PET-OMat-S v1.0.0 (with D3) and a third one relaxed 490 random, grown and altered starts, and any that split or came within 4.3 Å of its periodic image was dropped. r²SCAN+rVV10 at 450 eV on a 2×2 k-mesh shifted off Γ began to relax 19 of their low structures, and went on with 7, of which 4 had the full settings. A potential also chose some of the relaxations' steps, but every structure here ends on DFT's own forces (at most 0.06 eV/Å, or 0.08 in the other relaxed methods).", "definitions": "A cluster is heaped if an atom sits on top of others, or stands over 1.2 Å above one and clearly further from the slab, so an upright one counts. Any other is called flat, and can be tilted, puckered or even three-dimensional. Either may be a saddle. One under which a bond of the slab has parted counts apart, as reacted. Reactions, alloying and defects weren't searched for. But for their difference, the energies are of the lower of flat and heaped, and a positive binding is a gain.", "known_errors": "This method missed our own marks against measurements. In r²SCAN+rVV10, dimers' binding on metals had a median error of 47% (0.09 eV; always guessing the measured median gives 34%), too strong in 6 of 14, with the right sign in 10 of 11 changes over 0.1 eV. Lone atoms' binding, nearly all on metals, had a median error of 26% (0.53 eV; always guessing the measured median gives 15%), too strong in 21 of 26, with the right sign in 48 of 62 changes over 0.1 eV. Whether the flat cluster of six is the lower gave the observed wetting in 50 of 59 pairs, and wrongly said 'wets' in 9 and 'does not wet' in 0, while guessing that metals alone are wetted gets 50. No nitride, silica or passivated face was among these. A search of twice the effort from another seed, on 25 random pairs of this sort, ended over 0.1 eV lower for 8 of 129 structures and as much higher for 1 (by at most 1.2 eV, or 11% of that one's binding against free atoms). It found 6 forms that the first hadn't, and missed 3. With a denser mesh (and a metal one layer thicker) or a wider sheet, the binding per atom of 12 clusters of four against free atoms moved by at most 0.09 eV (2%). Heaped less flat moved by at most 0.11 eV (10% of its mean size), but for one case whose new search missed the lowest heap, by 2.0 eV.", "doubts": ["Some of these results are doubtful; see the notes after them."], "energies_eV": {"heaped less flat, for the whole cluster (positive if flat is lower)": {"r²SCAN+rVV10": 0.41, "RPBE": -0.02, "PBEsol": 0.32}, "binding per atom, against lone adatoms": {"r²SCAN+rVV10": 0.32, "RPBE": 0.16, "PBEsol": 0.25}, "binding of the last atom, against a lone adatom": {"r²SCAN+rVV10": 0.37, "RPBE": 0.12, "PBEsol": 0.25}, "energy per atom over the bulk metal": {"r²SCAN+rVV10": 0.81, "RPBE": 0.73, "PBEsol": 0.81}, "binding per atom, against free atoms": {"r²SCAN+rVV10": 3.32, "RPBE": 2.31, "PBEsol": 3.26}, "binding against two clusters, of 3 and 2 atoms": {"r²SCAN+rVV10": 0.33, "RPBE": -0.17, "PBEsol": 0.04}}, "agreement_on_the_sign": {"heaped less flat, for the whole cluster (positive if flat is lower)": "too close to tell, as a value is within 0.05 eV of zero", "binding per atom, against lone adatoms": "all 3 methods agree"}, "structures_in_r²SCAN+rVV10": {"surface_cell_ang": [[10.89, 0.0], [-3.63, 10.27]], "flat": {"shape": "planar", "raised_atoms": 0, "distances_between_neighbours_ang": [2.3, 2.31, 2.37, 2.42, 2.46, 2.56, 2.65], "each_atom's_nearest_in_the_slab_ang": ["O 2.14", "O 2.07", "O 2.18", "O 1.97", "O 1.96"], "heights_over_the_clean_slab's_highest_atom_but_H_ang": [0.87, 1.02, 0.87, 1.34, 1.28], "largest_move_of_a_slab_atom_but_H_ang": 0.3, "bader_charge_e": 0.69, "atoms'_Hirshfeld_moments_muB": [0.0, 0.0, 0.0, 0.0, 0.0], "moment_of_the_cell_muB": 0.0, "work_function_eV": 4.41, "binding_within_the_cluster_lifted_off_and_frozen_eV": 8.86, "binding_of_that_frozen_cluster_to_the_slab_eV": 7.75, "distance_to_its_periodic_image_ang": 5.7, "atoms_from_its_middle_ang": ["Cu -1.53 2.16 -0.21", "Cu -0.81 -0.29 -0.05", "Cu 0.23 -2.73 -0.21", "Cu 0.66 1.60 0.26", "Cu 1.45 -0.73 0.21"], "nearest_slab_atoms_ang": ["O 3.04 -0.79 -0.94", "O 2.20 1.81 -0.94", "O -2.55 -0.91 -1.00", "O -3.46 1.68 -1.01", "O -1.65 -3.48 -1.03", "Mo -2.11 0.73 -2.25", "Mo 0.52 0.87 -2.20", "Mo 1.46 -1.68 -2.23", "Mo -1.18 -1.81 -2.25", "Mo -0.24 -4.41 -2.21", "Mo -0.36 3.47 -2.20", "Mo -2.94 3.33 -2.18", "O 1.13 4.32 -1.04", "Mo 2.35 -4.25 -2.18"]}, "heaped": {"shape": "three-dimensional", "raised_atoms": 1, "distances_between_neighbours_ang": [2.3, 2.31, 2.38, 2.39, 2.43, 2.5, 2.6], "each_atom's_nearest_in_the_slab_ang": ["O 1.94", "Mo 2.56, Mo 2.61, O 2.68, Mo 2.73", "O 2.05", "O 3.20, Mo 3.66", "O 2.30, Mo 2.53, Mo 2.64"], "heights_over_the_clean_slab's_highest_atom_but_H_ang": [1.3, 0.82, 1.0, 2.54, 0.84], "largest_move_of_a_slab_atom_but_H_ang": 0.23, "bader_charge_e": 0.39, "atoms'_Hirshfeld_moments_muB": [0.0, 0.0, 0.0, 0.0, 0.0], "moment_of_the_cell_muB": 0.0, "work_function_eV": 4.37, "binding_within_the_cluster_lifted_off_and_frozen_eV": 8.75, "binding_of_that_frozen_cluster_to_the_slab_eV": 7.45, "distance_to_its_periodic_image_ang": 5.9, "atoms_from_its_middle_ang": ["Cu 1.43 -0.49 0.00", "Cu -1.05 2.22 -0.48", "Cu -0.85 -0.27 -0.30", "Cu 0.17 1.12 1.24", "Cu 0.30 -2.59 -0.46"], "nearest_slab_atoms_ang": ["O 2.97 -0.61 -1.17", "O -2.62 -0.76 -1.21", "O -1.73 -3.33 -1.27", "Mo 1.39 -1.48 -2.46", "Mo -0.42 3.69 -2.49", "Mo -1.25 -1.66 -2.46", "Mo -2.16 0.90 -2.44", "Mo -0.31 -4.25 -2.42", "O -3.58 1.83 -1.27", "Mo 0.48 1.04 -2.40", "O 1.99 1.91 -1.27", "Mo -2.99 3.48 -2.37", "Mo 2.29 -4.08 -2.39", "O 1.06 4.48 -1.28"]}}, "lone_adatom": {"binding_against_the_free_atom_eV": {"r²SCAN+rVV10": 3.0, "RPBE": 2.15, "PBEsol": 3.01}, "in_r²SCAN+rVV10": {"each_atom's_nearest_in_the_slab_ang": ["Mo 2.54, Mo 2.57, Mo 2.65, O 2.75"], "heights_over_the_clean_slab's_highest_atom_but_H_ang": [0.79], "largest_move_of_a_slab_atom_but_H_ang": 0.07, "bader_charge_e": -0.01, "atoms'_Hirshfeld_moments_muB": [0.0], "moment_of_the_cell_muB": 0.0, "work_function_eV": 4.8}}, "free_atom's_unpaired_electrons": {"r²SCAN+rVV10": 1.0, "RPBE": 1.0, "PBEsol": 1.0}, "bulk_metal_cohesive_energy_eV": {"r²SCAN+rVV10": 4.14, "RPBE": 3.04, "PBEsol": 4.08}, "clean_slab_in_r²SCAN+rVV10": {"work_function_eV": 5.16}, "other_runs": "Those of the lone adatom, the clean slab and the other references are in this pair's record of two atoms, and each smaller cluster's in its own.", "notes_on_the_results": {"doubts": ["With 4 and 5 Cu a learned potential gave a lower structure that came too near its periodic image, such as an endless chain, so a larger cell may hold a lower and longer shape.", "With 2 Cu a reacted structure lies lower in r²SCAN+rVV10, so the intact ones that the energies use are only metastable."]}, "run_times": ["relaxations with a learned potential, and not DFT, 5 runs (77 atoms): 1 to 34 s each on one shared H100.", "search for a cluster's structures on the learned potential PET-MAD-S v1.6.0 (77 atoms): 482 s on 8 vCPUs (AMD EPYC).", "search for a cluster's structures on the learned potential PET-OMat-S v1.0.0 (77 atoms): 677 s on 8 vCPUs (AMD EPYC).", "r²SCAN+rVV10 points of a first look at a cluster, in the DFT code, 7 runs (77 atoms): 70 to 540 s each on 8 vCPUs (AMD EPYC, Intel Xeon).", "r²SCAN+rVV10 points of a first look at a cluster (first steps chosen on PET-OMat-S v1.0.0, corrected to them), in the DFT code, 6 runs (77 atoms): 103 to 563 s each on 8 vCPUs (AMD EPYC, Intel Xeon).", "r²SCAN+rVV10 points of a first look at a cluster (first steps chosen on PET-MAD-S v1.6.0, corrected to them), in the DFT code, 6 runs (77 atoms): 109 to 591 s each on 8 vCPUs (AMD EPYC, Intel Xeon).", "r²SCAN+rVV10 points that relax a cluster (first steps chosen on PET-OMat-S v1.0.0, corrected to them), in the DFT code, 2 runs (77 atoms): 381 to 496 s each on 8 vCPUs (AMD EPYC).", "r²SCAN+rVV10 points that relax a cluster, in the DFT code (77 atoms): 462 s on 8 vCPUs (Intel Xeon).", "r²SCAN+rVV10 points that relax a cluster, with the search for lower states (first steps chosen on PET-MAD-S v1.6.0, corrected to them), in the DFT code, 4 runs (77 atoms): 1,122 to 3,030 s each on 16 vCPUs (AMD EPYC, Intel Xeon).", "RPBE points that relax a cluster, with the search for lower states (first steps chosen on PET-MAD-S v1.6.0, corrected to them), in the DFT code, 2 runs (77 atoms): 576 to 1,600 s each on 16 vCPUs (Intel Xeon, Intel Xeon 6975P-C).", "PBEsol points that relax a cluster, with the search for lower states (first steps chosen on PET-MAD-S v1.6.0, corrected to them), in the DFT code, 2 runs (77 atoms): 662 to 792 s each on 16 vCPUs (Intel Xeon).", "r²SCAN+rVV10 single points of a cluster lifted off its slab, with the search for lower states, in the DFT code, 2 runs (5 atoms): 178 to 447 s each on 8 vCPUs (AMD EPYC 9755, Intel Xeon)."]}